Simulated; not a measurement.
{"property": "how strain changes a point defect's energies", "host": "bixbyite In2O3", "formula": "In2O3", "defect": "W on a site of In paired with a vacancy of In", "symbol": "W_In–v_In", "method": "Plane-wave PAW DFT, in a supercell of 160 sites with one k-point away from Γ, Gaussian smearing of 0.01 eV and no symmetry, at 0 K and without vibrations, dispersion or spin–orbit coupling. Each charge starts from its own lowest site, structure and spin, which a search of many sites, rebonded shapes and random moves had found in r²SCAN and HSE06, without strain and with an older build. HSE06 relaxed the atoms to 0.005 eV/Å without strain, and to 0.01 at each strain of the series. DD-r²SCAN and r²SCAN each moved the atoms again, without strain. Each method has its own lattice and elastic constants, and its cutoff's middle is 510 eV in HSE06, 570 eV in DD-r²SCAN and 570 eV in r²SCAN. DD-r²SCAN is a dielectric-dependent global hybrid on r²SCAN, whose 23.2% of exact exchange is the inverse of r²SCAN's optical permittivity. Each relaxed cell was searched for lower electronic states. A strained one starts from the unstrained structure and magnetic order, so another form may come lower under strain. Dipoles come from the stress less the perfect supercell's, averaged over the defect's own symmetry.", "known_error": "Against measurements, and as a share of their mean size, HSE06 missed the volumes of 12 dopants in Si, Ge, GaAs and diamond by 20% on average, the pressure shifts of 16 levels in Si, Ge, GaAs and InP by 19%, and the traceless dipoles of 6 defects in Si and diamond by 26%, with every clear sign right. Most of those levels' shifts are largely the band's own. No other host was checked, and so no oxide or nitride.", "definitions": "Strain and stress are positive in tension. The conventional cell's a lies along x and its b in the plane of x and y, and tensors are listed as xx, yy, zz, yz, xz and xy. The elastic dipole is minus the formation energy's slope in the strain, with the atoms' chemical potentials fixed. The relaxation volume is that energy's slope in the pressure, where 1 Å³ is 6.24 meV/GPa. It's the crystal's change of volume at a fixed number of sites. An atom's listed neighbours are only its nearest, and may leave out bonds that are over about a tenth longer. So these volumes and the series leave out the new site that a vacancy's atom may take elsewhere, which its formation volume and enthalpy would include. Under biaxial strain the crystal is a film on the named plane with a free face, and under uniaxial stress a bar along the named direction with free sides, both by linear elasticity. Slopes are for the printed orientation under each equivalent plane or direction. The series takes at each sign the one that lowers the energy most, as if the defect could turn. The values hold only for the printed form and its copies under the host's symmetry. Any form on an unlike site or along an unlike bond wasn't strained, though it can lie close in energy and have slopes of the other sign.", "notes": ["By the search it can also take the charge +3, at which it wasn't strained."], "host_crystal": {"space_group": "Ia-3", "a_b_c_Å": {"HSE06": [10.139, 10.139, 10.139], "DD-r²SCAN": [10.079, 10.079, 10.079], "r²SCAN": [10.157, 10.157, 10.157]}, "volume_per_atom_Å3": {"HSE06": 13.03, "DD-r²SCAN": 12.8, "r²SCAN": 13.1}, "bulk_modulus_GPa": {"HSE06": 171, "DD-r²SCAN": 186, "r²SCAN": 169}, "elastic_constants_in_HSE06_GPa": {"C11": 260, "C12": 127, "C44": 67}, "band_gap_eV": {"HSE06": 2.64, "DD-r²SCAN": 3.67, "r²SCAN": 1.67}, "gap_under_pressure_meV_per_GPa": {"HSE06": 37.1, "DD-r²SCAN": 35.6, "r²SCAN": 33.7}}, "states": [{"charge": 0, "net_spin_μB": 0, "structure_in_HSE06": {"point_group_within_0.1_Å": "1", "in_words": "One W has 5 O at 1.78 to 1.98 Å and 1 O at 2.15 Å, and lies on a site of In, which in the perfect crystal has 6 neighbours at a mean 2.19 Å. A site of In, which in the perfect crystal has 6 neighbours at a mean 2.18 Å, is empty, with 6 O at 2.39 to 2.54 Å from its middle. The host's other largest moves are O by 0.55 Å, O by 0.45 Å and O by 0.31 Å.", "nearest_atoms_Å": ["W -0.03 1.12 -1.25", "O 1.22 0.71 -0.04", "O -0.73 2.63 -0.39", "O -1.44 0.21 -0.33", "O 0.82 2.47 -2.37", "O -1.11 0.47 -2.78", "O 1.34 -0.09 -2.39", "O 1.15 -2.54 -0.31", "O -1.12 0.33 2.82", "O -1.43 -2.71 2.41", "O 1.64 -2.28 2.73"]}, "Bader_charges_and_volumes_in_HSE06": "W +3.17 e and 9.2 Å³; the perfect host's In +1.97 e and 12.1 Å³; the perfect host's O -1.32 e and 13.6 Å³", "elastic_dipole_eV": {"HSE06": [-1.6, 1.4, 1.3, 0.2, 1.8, 0.8], "DD-r²SCAN": [-2.0, 1.0, 1.0, 0.6, 2.1, 1.1], "r²SCAN": [-2.7, 0.2, 0.3, 0.6, 1.8, 1.0]}, "relaxation_volume_Å3": {"HSE06": 0.3, "DD-r²SCAN": 0.0, "r²SCAN": -0.7}, "slopes_of_the_formation_energy": {"meV_per_%_of_biaxial_strain": {"(0 0 1)": {"HSE06": 15, "DD-r²SCAN": 21, "r²SCAN": 28}, "(0 1 0)": {"HSE06": 17, "DD-r²SCAN": 20, "r²SCAN": 25}, "(1 0 0)": {"HSE06": -43, "DD-r²SCAN": -41, "r²SCAN": -32}}, "meV_per_%_of_strain_under_uniaxial_stress": {"[1 1 0]": {"HSE06": -6, "DD-r²SCAN": -7, "r²SCAN": -4}, "[1 -1 0]": {"HSE06": 16, "DD-r²SCAN": 22, "r²SCAN": 23}, "[1 0 -1]": {"HSE06": 29, "DD-r²SCAN": 34, "r²SCAN": 33}, "[1 0 1], [0 1 1]": {"HSE06": -18, "DD-r²SCAN": -21, "r²SCAN": -17}, "[0 1 -1]": {"HSE06": -11, "DD-r²SCAN": -6, "r²SCAN": -3}}}}], "agreement_of_the_methods": "Each of the defect's volumes and slopes has 3 methods. Of the 7 that aren't close to zero, they agree on every sign, and their range is a median 30% of the largest size.", "series_in_HSE06": {"hydrostatic_pressure": {"volume_change_%": [-1.5, 0.0, 1.5], "pressure_GPa": [2.66, 0.0, -2.47], "band_gap_eV": [2.734, 2.637, 2.543], "charge_0": {"change_in_formation_energy_meV": [-5, 0, -15], "mean_distance_from_W_to_its_5_nearest_O_Å": [1.897, 1.9, 1.902], "mean_distance_from_an_empty_site_of_In_to_its_neighbours_Å": [2.435, 2.469, 2.502]}}, "biaxial_strain_on_(0 0 1)_unless_another_is_named": {"strain_%": [-2.0, -1.0, 0.0, 1.0, 2.0], "stress_GPa": [-5.54, -2.7, 0.0, 2.56, 4.99], "volume_change_per_unit_strain": 1.02, "band_gap_eV": [2.72, 2.685, 2.637, 2.558, 2.467], "charge_0": {"plane": ["(0 1 0)", "(0 1 0)", null, "(1 0 0)", "(1 0 0)"], "change_in_formation_energy_meV": [-100, -33, 0, -58, -147], "mean_distance_from_W_to_its_5_nearest_O_Å": [1.896, 1.898, 1.9, 1.901, 1.903], "mean_distance_from_an_empty_site_of_In_to_its_neighbours_Å": [2.432, 2.45, 2.469, 2.497, 2.525]}}, "uniaxial_stress_along_[1 1 0]_unless_another_is_named": {"strain_%": [-1.0, 0.0, 1.0], "stress_GPa": [-1.81, 0.0, 1.74], "volume_change_per_unit_strain": 0.35, "band_gap_eV": [2.654, 2.637, 2.612], "charge_0": {"direction": ["[1 0 -1]", null, "[1 0 1]"], "change_in_formation_energy_meV": [-37, 0, -23], "mean_distance_from_W_to_its_5_nearest_O_Å": [1.901, 1.9, 1.902], "mean_distance_from_an_empty_site_of_In_to_its_neighbours_Å": [2.461, 2.469, 2.474]}}}, "run_times": ["HSE06 relaxation and search for lower states of the perfect supercell, in the DFT code (160 atoms): 33 s on one H200.", "HSE06 relaxation and search for lower states, in the DFT code (159 atoms): 38 s on one H100.", "HSE06 relaxations and searches for lower states under strain of the perfect supercell, in the DFT code (160 atoms): 53 s on one H100.", "HSE06 relaxations and searches for lower states under strain of the perfect supercell, in the DFT code, 4 runs (160 atoms): 63 to 111 s each on one H200.", "HSE06 relaxations and searches for lower states under strain, in the DFT code (159 atoms): 242 s on one H100.", "DD-r²SCAN relaxation and search for lower states of the perfect supercell, in the DFT code (160 atoms): 50 s on one H100.", "DD-r²SCAN relaxation and search for lower states, in the DFT code (159 atoms): 50 s on one H100.", "r²SCAN relaxation and search for lower states of the perfect supercell, in the DFT code (160 atoms): 91 s on 16 vCPUs (AMD EPYC).", "r²SCAN relaxation and search for lower states, in the DFT code (159 atoms): 147 s on 16 vCPUs (AMD EPYC)."]}